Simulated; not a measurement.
{"series": "Cr in place of W at the dislocations of W", "what_changes": "the dislocation", "about": "These values are gathered from the members' own records, and the series may have further members that aren't given here. A pair of members is compared in the methods that have both. The methods disagree on it if two put it in opposite orders, each by more than any stated margin, and it's otherwise too close to tell if one is within that margin. Signs are counted likewise. A percentage is null where the mean size is within the margin. Agreement between methods doesn't show that they're right.", "quantities": [{"quantity": "the binding energy at the best place found, in eV (positive for attraction)", "methods_and_checks": ["Plane-wave PAW DFT, on periodic arrays of dislocations 1 to 4 nm apart. PBEsol relaxed the structures, or RPBE those of Fe, Co and Ni, and the other methods are single points. This kind of calculation narrowly missed its check against measurements. r²SCAN gave 9 of 13 bindings within a factor of 1.5 (median error 18%), while H in Al, N in Fe, O in Ta and Ag in Al were 36 to 70% too weak. Differences between like cases had 13 of 16 signs right, but a median error of 53%, where 50% was allowed. That covers only the hosts Al, Fe, Ni, Cu, Ag, Ta and W."], "members": [{"member": "1/2⟨111⟩ 71° mixed dislocation", "PBEsol": 0.94, "r²SCAN": 0.93, "RPBE": 0.85}, {"member": "1/2⟨111⟩ edge dislocation", "PBEsol": 0.94, "r²SCAN": 0.94, "RPBE": 0.85}, {"member": "1/2⟨111⟩ screw dislocation", "PBEsol": 0.18, "r²SCAN": 0.17, "RPBE": 0.16}, {"member": "⟨100⟩ edge dislocation", "PBEsol": 1.43, "r²SCAN": 1.4, "RPBE": 1.3}], "agreement": {"margin": 0.03, "all methods": {"on_each_member's_sign": {"agree": 4, "disagree": 0}, "on_each_pair's_order": {"agree": 5, "disagree": 0, "too_close_to_tell": 1}}, "r²SCAN against PBEsol": {"on_each_member's_sign": {"agree": 4, "disagree": 0}, "on_each_pair's_order": {"agree": 5, "disagree": 0, "too_close_to_tell": 1}, "mean_difference": -0.0125, "mean_absolute_difference_as_percent_of_the_mean_size": 1.4, "mean_absolute_difference_in_changes_between_members_as_percent_of_their_mean_size": 2.4}, "RPBE against PBEsol": {"on_each_member's_sign": {"agree": 4, "disagree": 0}, "on_each_pair's_order": {"agree": 5, "disagree": 0, "too_close_to_tell": 1}, "mean_difference": -0.0825, "mean_absolute_difference_as_percent_of_the_mean_size": 9.5, "mean_absolute_difference_in_changes_between_members_as_percent_of_their_mean_size": 8.8}}}]}